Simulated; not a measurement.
{"series": "O at the Σ7 (321)[-111] symmetric tilt boundary of fcc metals", "what_changes": "the host", "about": "These values are gathered from the members' own records, and the series may have further members that aren't given here. A pair of members is compared in the methods that have both. The methods disagree on it if two put it in opposite orders, each by more than any stated margin, and it's otherwise too close to tell if one is within that margin. Signs are counted likewise. A percentage is null where the mean size is within the margin. Agreement between methods doesn't show that they're right.", "quantities": [{"quantity": "segregation energy, in eV: the guest's lowest form at the boundary less its lowest in the bulk, so negative where it's bound", "methods_and_checks": ["r²SCAN relaxations, from a learned potential's search, with the other methods as single points on those structures, scaled to their own lattices. They're at 0 K, with one guest in a small periodic cell. In our tests on 14 cases in metals, twice the area moved the lowest segregation energy by 0.04 eV on average (6% of the mean size, and at most 0.20 eV), and the change in the work of separation by 0.05 eV on average (5% of the mean size, and at most 0.39 eV). Harder searches on other potentials found a form over 0.05 eV lower, in the bulk or at the boundary, in none of 40 random cases, and on the faces in 1 of 40. This sort missed its lab check, of segregation energies in metals. Differences between guests' enthalpies in one metal were off by 0.43 eV, or 139% of their measured size. The median of three of our higher-energy boundaries stood for a polycrystal. Ours is the lowest site's energy at 0 K, while a measurement is made hot, and averages over many sites."], "members": [{"member": "Cu", "r²SCAN": -0.91, "PBEsol": -0.96, "RPBE": -0.78}, {"member": "Rh", "r²SCAN": -1.0, "PBEsol": -1.22, "RPBE": -0.94}, {"member": "Ir", "r²SCAN": -1.12, "PBEsol": -1.32, "RPBE": -1.14}], "agreement": {"margin": 0.05, "all methods": {"on_each_member's_sign": {"agree": 3, "disagree": 0}, "on_each_pair's_order": {"agree": 3, "disagree": 0}}, "PBEsol against r²SCAN": {"on_each_member's_sign": {"agree": 3, "disagree": 0}, "on_each_pair's_order": {"agree": 3, "disagree": 0}, "mean_difference": -0.157, "mean_absolute_difference_as_percent_of_the_mean_size": 15.5, "mean_absolute_difference_in_changes_between_members_as_percent_of_their_mean_size": 81.0}, "RPBE against r²SCAN": {"on_each_member's_sign": {"agree": 3, "disagree": 0}, "on_each_pair's_order": {"agree": 3, "disagree": 0}, "mean_difference": 0.0567, "mean_absolute_difference_as_percent_of_the_mean_size": 6.9, "mean_absolute_difference_in_changes_between_members_as_percent_of_their_mean_size": 71.4}}}, {"quantity": "change in the ideal work of separation, in eV for each guest, when the boundary is parted into two free faces, with the guest in its lowest form on or just under either face", "methods_and_checks": ["r²SCAN relaxations, from a learned potential's search, with the other methods as single points on those structures, scaled to their own lattices. They're at 0 K, with one guest in a small periodic cell. In our tests on 14 cases in metals, twice the area moved the lowest segregation energy by 0.04 eV on average (6% of the mean size, and at most 0.20 eV), and the change in the work of separation by 0.05 eV on average (5% of the mean size, and at most 0.39 eV). Harder searches on other potentials found a form over 0.05 eV lower, in the bulk or at the boundary, in none of 40 random cases, and on the faces in 1 of 40. This sort passed its lab check, of the sign of a guest's effect on cohesion in metals. Most of those measurements are loose, and the size of the change is unchecked."], "members": [{"member": "Cu", "r²SCAN": -1.15, "PBEsol": -1.24, "RPBE": -1.21}, {"member": "Rh", "note": "In r²SCAN, on the faces, the cell without the guest is magnetic, which may be an artefact.", "r²SCAN": -2.3, "PBEsol": -2.46, "RPBE": -2.41}, {"member": "Ir", "r²SCAN": -3.26, "PBEsol": -3.38, "RPBE": -3.25}], "agreement": {"margin": 0.05, "all methods": {"on_each_member's_sign": {"agree": 3, "disagree": 0}, "on_each_pair's_order": {"agree": 3, "disagree": 0}}, "PBEsol against r²SCAN": {"on_each_member's_sign": {"agree": 3, "disagree": 0}, "on_each_pair's_order": {"agree": 3, "disagree": 0}, "mean_difference": -0.123, "mean_absolute_difference_as_percent_of_the_mean_size": 5.5, "mean_absolute_difference_in_changes_between_members_as_percent_of_their_mean_size": 3.3}, "RPBE against r²SCAN": {"on_each_member's_sign": {"agree": 3, "disagree": 0}, "on_each_pair's_order": {"agree": 3, "disagree": 0}, "mean_difference": -0.0533, "mean_absolute_difference_as_percent_of_the_mean_size": 2.7, "mean_absolute_difference_in_changes_between_members_as_percent_of_their_mean_size": 5.7}}}]}